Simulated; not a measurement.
{"formula": "Y5TiN6", "space_group": "C2/m", "property": "plasma frequency and Fermi velocity", "method": {"name": "r²SCAN", "program": "The DFT code and BoltzTraP2 26.3.1", "known_error": "In our tests on 28 metals, its plasma frequencies missed the measured ones by 13% in the median and were mostly too high, most of all in the magnets Fe and FeSn, at 1.7 and 2.6 times the measured."}, "notes": ["BoltzTraP2 interpolated the bands from 366 irreducible k-points. The sums over the Fermi surface are at 300 K, without spin–orbit coupling. The plasma frequency is Drude's, unscreened. All electrons are taken to have one mean free path λ, which isn't calculated. Correlations that make electrons heavier are left out."], "values": {"plasma_frequency_eV": 3.46, "rms_fermi_velocity_1e5_m_per_s": 6.39, "resistivity_times_mean_free_path_1e-16_ohm_m2": 26.6, "lowest_plasma_frequency_eV": 3.24, "highest_plasma_frequency_eV": 3.81, "resistivity_times_mean_free_path_along_best_axis_1e-16_ohm_m2": 22.4, "resistivity_times_mean_free_path_along_worst_axis_1e-16_ohm_m2": 30.1}, "structure": {"cell": {"a": 5.856, "b": 10.136, "c": 5.849, "beta": 109.52}, "sites": [["Y", "2a", 0, 0, 0], ["Y", "4g", 0, 0.3352, 0], ["Y", "4h", 0, 0.1668, 0.5], ["Ti", "2d", 0, 0.5, 0.5], ["N", "4i", 0.2657, 0, 0.7388], ["N", "8j", 0.2358, 0.3434, 0.7376]], "relaxed_in": "r²SCAN", "starting_structure": "a guess, made by putting other elements into a known structure and scaling its cell"}, "ground_state": {"method": "r²SCAN", "program": "dft", "energy_above_hull_meV_per_atom": 83, "magnetic_order": "none"}, "notes_on_the_results": {"notes": ["The plasma frequency is 3.81 eV at 23° from the normal to the bc plane, 3.31 at 23° from c and 3.24 along b, with a root mean square of 3.46.", "The resistivity times λ is 22.4 × 10⁻¹⁶ Ω m² at 21° from the normal to the bc plane, 28.9 at 21° from c and 30.1 along b, with a harmonic mean of 26.6.", "The remaining notes are on the crystal's structure and ground state.", "The ground state's Fermi level lies about 1.1 eV above a gap of about 0.3 eV, with 1 electron between them for every 12 atoms."]}, "run_times": {"this_property": ["r²SCAN single point with band energies, 3 runs (12 atoms, 288 k-points): from 8 s (bands at 366 k-points) to 13 s (bands at 320 k-points) on 16 vCPUs (AMD EPYC), summing to 31 s.", "BoltzTraP2, band interpolation and Boltzmann transport, 2 runs (12 atoms, 3 bands): 5 s (150 irreducible k-points) and 5 s (366 irreducible k-points) on 4 vCPUs (Intel Xeon).", "Together these used 8.9 vCPU-minutes."]}}